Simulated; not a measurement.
{"series": "Ru in place of Rh at the dislocations of Rh", "what_changes": "the dislocation", "about": "These values are gathered from the members' own records, and the series may have further members that aren't given here. A pair of members is compared in the methods that have both. The methods disagree on it if two put it in opposite orders, each by more than any stated margin, and it's otherwise too close to tell if one is within that margin. Signs are counted likewise. A percentage is null where the mean size is within the margin. Agreement between methods doesn't show that they're right.", "quantities": [{"quantity": "the binding energy at the best place found, in eV (positive for attraction)", "methods_and_checks": ["Plane-wave PAW DFT, on periodic arrays of dislocations 1 to 4 nm apart. PBEsol relaxed the structures, or RPBE those of Fe, Co and Ni, and the other methods are single points. This kind of calculation narrowly missed its check against measurements. r²SCAN gave 9 of 13 bindings within a factor of 1.5 (median error 18%), while H in Al, N in Fe, O in Ta and Ag in Al were 36 to 70% too weak. Differences between like cases had 13 of 16 signs right, but a median error of 53%, where 50% was allowed. That covers only the hosts Al, Fe, Ni, Cu, Ag, Ta and W."], "members": [{"member": "1/2⟨110⟩ edge dislocation", "note": "Its record lists doubts.", "PBEsol": 0.02, "r²SCAN": 0.02, "RPBE": 0.02}, {"member": "1/2⟨110⟩ 60° dislocation", "note": "Its record lists doubts.", "PBEsol": 0.01, "r²SCAN": 0.01, "RPBE": 0.02}], "agreement": {"margin": 0.03, "all methods": {"on_each_member's_sign": {"agree": 0, "disagree": 0, "too_close_to_tell": 2}, "on_each_pair's_order": {"agree": 0, "disagree": 0, "too_close_to_tell": 1}}, "r²SCAN against PBEsol": {"on_each_member's_sign": {"agree": 0, "disagree": 0, "too_close_to_tell": 2}, "on_each_pair's_order": {"agree": 0, "disagree": 0, "too_close_to_tell": 1}, "mean_difference": 0.0, "mean_absolute_difference_as_percent_of_the_mean_size": null, "mean_absolute_difference_in_changes_between_members_as_percent_of_their_mean_size": null}, "RPBE against PBEsol": {"on_each_member's_sign": {"agree": 0, "disagree": 0, "too_close_to_tell": 2}, "on_each_pair's_order": {"agree": 0, "disagree": 0, "too_close_to_tell": 1}, "mean_difference": 0.005, "mean_absolute_difference_as_percent_of_the_mean_size": null, "mean_absolute_difference_in_changes_between_members_as_percent_of_their_mean_size": null}}}]}